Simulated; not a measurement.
{"formula": "Ra3(AsO4)2", "space_group": "R-3m", "property": "effective masses", "method": {"name": "r²SCAN without spin–orbit coupling or phonons, as the bare bands' conductivity masses, averaged over each edge's carriers at 300 K", "program": "The DFT code and BoltzTraP2 26.3.1"}, "notes": ["A carrier's mass is the harmonic mean over directions.", "The distance to the next band is the least at one k-point, among the states within 0.1 eV of the edge.", "Spin–orbit coupling on its heavy atoms can change the masses markedly.", "Coordinates of k are in the reciprocal axes of the conventional cell.", "The remaining notes are on the crystal's structure and ground state.", "Nearly all the compounds of Ra from which the hull is built are copies of like elements' compounds, so a missing competing phase is likelier than usual.", "The gap in r²SCAN is typically 20 to 30% too narrow, by our tests."], "caution": "Some of these results are doubtful; see the notes after them.", "values": {"electron_mass_mₑ": 0.35, "electron_masses_by_direction_mₑ": {"in the ab plane": 0.37, "along c": 0.32}, "electron_density_of_states_mass_mₑ": 0.35, "effective_density_of_conduction_states_at_300_K_per_cm3": 5.2e+18, "conduction_bottom_at": "Γ", "distance_to_the_next_conduction_band_eV": 1.19, "hole_mass_mₑ": 5.8, "hole_masses_by_direction_mₑ": {"in the ab plane": 7.3, "along c": 4.1}, "hole_density_of_states_mass_mₑ": 8.9, "effective_density_of_valence_states_at_300_K_per_cm3": 6.6e+20, "valence_top_at": "zone-boundary point k = (0, 0, 1.5)", "distance_to_the_next_valence_band_eV": 0.0}, "structure": {"cell": {"a": 5.901, "c": 21.883}, "sites": [["Ra", "3a", 0, 0, 0], ["Ra", "6c", 0, 0, 0.2073], ["As", "6c", 0, 0, 0.4074], ["O", "6c", 0, 0, 0.3303], ["O", "18h", 0.1565, 0.8435, 0.5662]], "relaxed_in": "r²SCAN", "starting_structure": "a guess, made by putting other elements into another crystal's structure, with its cell estimated from like compounds, by learned potentials and a fit to DFT's volumes"}, "ground_state": {"method": "r²SCAN", "program": "dft", "energy_above_hull_meV_per_atom": 0, "magnetic_order": "none"}, "notes_on_the_results": {"notes": ["Two bands meet at the valence top, to within 5 meV."], "on_the_method": {"known_error": "We have no test on bands as narrow as its holes', whose masses depend strongly on the functional, and whose real carriers often hop as small polarons, while in our tests the electrons' masses of 12 semiconductors were 8% off HSE06's."}}, "run_times": {"this_property": ["r²SCAN single point with band energies, 3 runs (13 atoms, 50 k-points): from 18 s (bands at 32 k-points) to 38 s (bands at 62 k-points) on 4 vCPUs (Intel Xeon), summing to 75 s.", "r²SCAN single point with band energies, 3 runs (13 atoms, 50 k-points): from 12 s to 29 s (both of those: bands at 320 k-points) on 16 vCPUs, summing to 66 s.", "BoltzTraP2, band interpolation and Boltzmann transport (13 atoms, 9 bands, 282 irreducible k-points): 20 s on 4 vCPUs (AMD EPYC).", "Together these used 24 vCPU-minutes."]}}